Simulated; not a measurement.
{"title": "Ordered monolayers of R–NH₂ (R = phenyl) on bare Pd(111)", "method": "Plane-wave PAW DFT in VASP 6.6.1, at 0 K with no vibrations. rev-vdW-DF2 relaxed the structures, and r²SCAN+rVV10, optB88-vdW and BEEF-vdW are single points on those. The three vdW-DFs use VASP's recommended PAW datasets at 500 eV, and r²SCAN+rVV10 harder ones at 600 eV. The single points have real-space projectors, a dipole correction and on a metal a finer mesh of k-points than the relaxations. Smearing is Gaussian, of 0.15 eV on a metal and otherwise 0.03, and energies are extrapolated to none. At each density, rigid molecules with extended chains were packed from random starts, the learned potential PET-MAD-S with D3 relaxed and varied the best of those, and DFT relaxed the lowest few. The free molecule is the lowest of up to four conformers, with its chain extended. Where a layer seemed to lie too high it had a further start, which was built from a like layer with another tail or on a like face, or came from a longer search on the potential. Further searches started with a ring lying flat on the face, and at each density also with an upright molecule beside it. That one was free to leave the face.", "known_errors": "This kind of calculation missed our marks against measured monolayers, each of which was compared at its measured density, or else at the one with the lowest energy per molecule. For 33 layers the change of work function was off by 0.5 to 0.6 eV (69 to 87%, by the functional), mostly too negative, which is about as poor as guessing one value. Only 8 of those were measured from a clean face, and there rev-vdW-DF2 was off by 0.4 eV (56%). The tilts of 22 were off by 23° (109%), mostly too large. The thicknesses of 13 were off by 18%, and the densities of 18 by 19%, both mostly too small. The energies are unchecked. A second, harder search of 55 random layers found a packing over 0.1 eV lower for 3 of them, by up to 0.3 eV (16%). It moved their changes of work function, which depend strongly on the packing, by about 0.14 eV (12%) on average, and by up to 1.6 eV. Finer k-points moved 16 layers' energies by at most 0.02 eV (0.3% on average). The layer is a perfect crystal with at most three molecules in its cell, on a flat face. So small a cell can space the heads unevenly, which overstates a layer's crowding. A real layer has disordered chains, domains and pinholes, and may rebuild the face, as thiolates do on Cu, Ag and Au by binding adatoms. The search started from the stated form of the head, with acidic protons free to move, so another form may be lower. No barrier to forming the layer, or to its falling apart, was calculated. The energies leave out the entropy that a gas loses on binding, and any solvent, so they don't by themselves say which density forms. ", "face": {"name": "bare Pd(111)", "made": "The slab was cut from the bulk crystal, with 4 atomic layers. The lowest 2 are held at the bulk's places. It keeps the lattice constants of r²SCAN+rVV10, and was relaxed again in each layer's own cell.", "caveat": "r²SCAN+rVV10 makes this slab magnetic, which is probably an artefact of the functional, and an adsorbate that quenches its moments pays for that. The values here are with no spin."}, "molecule": {"formula": "C₆H₇N", "smiles": "Nc1ccccc1", "R": "phenyl"}, "equation": "R–NH₂ → RNH₂*", "notation": "* marks what is on the face, and a negative energy is downhill from the clean face and the gas. A tilt is from the face's normal, and the thickness runs from the clean face's highest atom to each molecule's highest, both other than H, and is averaged over the cell's molecules. The change of work function is that of the vacuum level over the face, against that under the slab.", "layers": [{"molecules_per_nm²": 5.09, "area_per_molecule_Å²": 19.7, "molecules_in_the_cell": 2, "k_points": "6×8", "energy_of_the_equation_per_molecule_eV": {"rev-vdW-DF2": -1.06, "r²SCAN+rVV10": -1.22, "optB88-vdW": -1.13, "BEEF-vdW": -0.46}, "energy_per_area_in_rev-vdW-DF2_eV_per_nm²": -5.4, "change_of_work_function_eV": {"rev-vdW-DF2": -1.59, "r²SCAN+rVV10": -1.54, "optB88-vdW": -1.55, "BEEF-vdW": -1.42}, "work_function_of_the_clean_slab_eV": {"rev-vdW-DF2": 5.59, "r²SCAN+rVV10": 5.34, "optB88-vdW": 5.57, "BEEF-vdW": 5.47}, "tilt_of_each_tail_degrees": [99, 56], "thickness_Å": 5.2, "each_molecule's_bonds_to_the_face_Å": ["C–Pd 2.18, C–Pd 2.22, C–Pd 2.35", "none"], "packings_relaxed_with_the_potential": 80, "DFT's_other_packings_above_it_eV_per_molecule": [0.07, 0.08, 0.08], "doubts": ["Some of these results are doubtful; see the notes after them."], "notes_on_the_results": {"doubts": ["Not every molecule has a bond to the face, going by distances.", "A ring has leant over, and binds the metal through its own carbons, so its values are unlike an upright layer's, which in BEEF-vdW is often the lower."]}}, {"molecules_per_nm²": 4.36, "area_per_molecule_Å²": 22.9, "molecules_in_the_cell": 2, "k_points": "7×7", "energy_of_the_equation_per_molecule_eV": {"rev-vdW-DF2": -1.27, "r²SCAN+rVV10": -1.48, "optB88-vdW": -1.26, "BEEF-vdW": -0.49}, "energy_per_area_in_rev-vdW-DF2_eV_per_nm²": -5.5, "change_of_work_function_eV": {"rev-vdW-DF2": -2.12, "r²SCAN+rVV10": -2.09, "optB88-vdW": -2.08, "BEEF-vdW": -1.97}, "work_function_of_the_clean_slab_eV": {"rev-vdW-DF2": 5.57, "r²SCAN+rVV10": 5.34, "optB88-vdW": 5.58, "BEEF-vdW": 5.48}, "tilt_of_each_tail_degrees": [88, 77], "thickness_Å": 4.0, "each_molecule's_bonds_to_the_face_Å": ["C–Pd 2.18, C–Pd 2.18, C–Pd 2.19, C–Pd 2.21, C–Pd 2.28, N–Pd 2.28, C–Pd 2.30", "none"], "packings_relaxed_with_the_potential": 80, "DFT's_other_packings_above_it_eV_per_molecule": [0.03, 0.16, 0.16], "doubts": ["Some of these results are doubtful; see the notes after them."], "notes_on_the_results": {"doubts": ["Not every molecule has a bond to the face, going by distances.", "A ring has leant over, and binds the metal through its own carbons, so its values are unlike an upright layer's, which in BEEF-vdW is often the lower."]}}, {"molecules_per_nm²": 3.81, "area_per_molecule_Å²": 26.2, "molecules_in_the_cell": 2, "k_points": "6×6", "energy_of_the_equation_per_molecule_eV": {"rev-vdW-DF2": -1.37, "r²SCAN+rVV10": -1.6, "optB88-vdW": -1.34, "BEEF-vdW": -0.52}, "energy_per_area_in_rev-vdW-DF2_eV_per_nm²": -5.2, "change_of_work_function_eV": {"rev-vdW-DF2": -2.08, "r²SCAN+rVV10": -2.08, "optB88-vdW": -2.07, "BEEF-vdW": -1.94}, "work_function_of_the_clean_slab_eV": {"rev-vdW-DF2": 5.57, "r²SCAN+rVV10": 5.35, "optB88-vdW": 5.58, "BEEF-vdW": 5.48}, "tilt_of_each_tail_degrees": [88, 42], "thickness_Å": 4.2, "each_molecule's_bonds_to_the_face_Å": ["C–Pd 2.15, C–Pd 2.17, C–Pd 2.20, C–Pd 2.21, C–Pd 2.23, N–Pd 2.27, C–Pd 2.31", "none"], "packings_relaxed_with_the_potential": 80, "DFT's_other_packings_above_it_eV_per_molecule": [0.18, 0.22], "doubts": ["Some of these results are doubtful; see the notes after them."], "notes_on_the_results": {"doubts": ["Not every molecule has a bond to the face, going by distances.", "A ring has leant over, and binds the metal through its own carbons, so its values are unlike an upright layer's, which in BEEF-vdW is often the lower."]}}], "between_the_densities": {"molecules_per_nm²_with_the_lowest_energy_per_molecule": {"rev-vdW-DF2": 3.81, "r²SCAN+rVV10": 3.81, "optB88-vdW": 3.81, "BEEF-vdW": 3.81}, "one_density_is_within_0.05_eV_of_the_lowest_in_every_method": true, "energy_of_each_added_molecule_eV": {"from 3.81 to 4.36 per nm²": {"rev-vdW-DF2": -0.6, "r²SCAN+rVV10": -0.6, "optB88-vdW": -0.7, "BEEF-vdW": -0.3}, "from 4.36 to 5.09 per nm²": {"rev-vdW-DF2": 0.2, "r²SCAN+rVV10": 0.3, "optB88-vdW": -0.4, "BEEF-vdW": -0.3}}, "note": "An added molecule's energy is a small difference between two layers, which magnifies their errors several times."}, "structure_of_one_layer": {"molecules_per_nm²": 4.36, "cell_Å": [[-6.877, 2.382, 0.0], [1.375, -7.147, 0.0], [0.0, 0.0, 30.0]], "atoms_Å": ["Pd -5.50 -3.18 1.00 held", "Pd -4.13 -3.97 3.25 held", "Pd -2.75 -4.76 5.50", "Pd -1.45 -5.58 7.76", "Pd 0.00 -3.18 1.00 held", "Pd -5.50 -1.59 3.25 held", "Pd -4.13 -2.40 5.54", "Pd -2.78 -3.14 7.84", "Pd -1.38 -0.79 1.00 held", "Pd 0.00 -1.59 3.25 held", "Pd -5.52 0.02 5.51", "Pd -4.15 -0.80 7.73", "Pd -2.75 -3.18 1.00 held", "Pd -1.38 -3.97 3.25 held", "Pd 0.01 -4.75 5.51", "Pd -5.60 -3.15 7.92", "Pd -4.13 -0.79 1.00 held", "Pd -2.75 -1.59 3.25 held", "Pd -1.38 -2.39 5.50", "Pd -0.01 -3.10 7.84", "Pd -5.50 1.59 1.00 held", "Pd -4.13 0.79 3.25 held", "Pd -2.76 0.00 5.47", "Pd -1.42 -0.77 7.72", "Pd -1.38 -5.56 1.00 held", "Pd 0.00 -6.35 3.25 held", "Pd -6.87 2.40 5.54", "Pd -5.56 1.64 7.84", "N -3.45 -5.46 10.00", "C -2.14 -4.94 9.86", "C -2.02 -3.50 9.85", "C -0.67 -2.96 9.92", "C 0.47 -3.81 9.95", "C 0.35 -5.25 9.91", "C -1.00 -5.80 9.88", "H -3.46 -6.42 10.38", "H -4.05 -4.86 10.58", "H -2.83 -2.93 10.34", "H -0.56 -1.91 10.20", "H 1.44 -3.42 10.25", "H 1.13 -5.84 10.42", "H -1.14 -6.86 10.12", "N -1.39 -0.71 12.61", "C -0.02 -0.66 12.86", "C 0.73 -1.85 13.00", "C 2.08 -1.80 13.31", "C 2.73 -0.57 13.49", "C 2.00 0.61 13.35", "C 0.64 0.57 13.03", "H -1.81 0.13 12.24", "H -1.73 -1.56 12.16", "H 0.23 -2.82 12.88", "H 2.64 -2.73 13.44", "H 3.79 -0.53 13.76", "H 2.48 1.58 13.51", "H 0.07 1.50 12.94"]}, "run_times": ["rev-vdW-DF2 relaxation of a molecule in VASP, with the learned potential PET-MAD-S choosing the steps (14 atoms): 173 s on 32 vCPUs (AMD EPYC).", "single points of a molecule in VASP, in rev-vdW-DF2, optB88-vdW, BEEF-vdW (14 atoms): 214 s on 32 vCPUs (AMD EPYC).", "single points of a molecule in VASP, in r²SCAN+rVV10 (14 atoms): 139 s on 32 vCPUs (AMD EPYC).", "search over packings with the learned potential PET-MAD-S and D3, 9 runs (52 to 60 atoms): 203 to 508 s each on 32 vCPUs (AMD EPYC, Intel Xeon).", "rev-vdW-DF2 relaxation in VASP, with the learned potential PET-MAD-S choosing the steps, 15 runs (52 to 60 atoms): 724 to 6,477 s each on 32 vCPUs (AMD EPYC, Intel Xeon).", "rev-vdW-DF2 relaxation in VASP, with the learned potential PET-MAD-S choosing the steps, 10 runs (24 to 32 atoms): 628 to 1,427 s each on 16 vCPUs (AMD EPYC, Intel Xeon).", "single points in VASP, in rev-vdW-DF2, optB88-vdW, BEEF-vdW, 6 runs (52 to 60 atoms): 1,821 to 2,948 s each on 32 vCPUs (AMD EPYC, Intel Xeon).", "single points in VASP, in rev-vdW-DF2, optB88-vdW, BEEF-vdW, 6 runs (24 to 32 atoms): 1,468 to 4,087 s each on 16 vCPUs (AMD EPYC, Intel Xeon).", "single points in VASP, in r²SCAN+rVV10, 6 runs (24 to 60 atoms): 2,734 to 5,630 s each on 32 vCPUs (AMD EPYC, Intel Xeon).", "single points in VASP, in rev-vdW-DF2, with spin, 3 runs (52 to 60 atoms): 739 to 1,112 s each on 32 vCPUs (AMD EPYC, Intel Xeon)."]}